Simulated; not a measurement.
{"series": "Paramagnetic pairs with N on a site of O in hafnon, HfSiO₄, at the charge 0", "what_changes": "its partner (a small v is a vacancy)", "about": "These values are gathered from the members' own records, and the series may have further members that aren't given here. A pair of members is compared in the methods that have both. The methods disagree on it if two put it in opposite orders, each by more than any stated margin, and it's otherwise too close to tell if one is within that margin. Signs are counted likewise. A percentage is null where the mean size is within the margin. Agreement between methods doesn't show that they're right.", "quantities": [{"quantity": "the principal hyperfine coupling of ¹⁷⁷Hf, for the shell and along the axis where it's largest in HSE06, in MHz", "methods_and_checks": ["These are calculated by DFT in VASP, in HSE06, a dielectric-dependent PBE0, r²SCAN and PBEsol, all at HSE06's static structure, with no spin–orbit coupling. Even in the hybrids, a small isotropic part can be off by tens of per cent or more for that reason, as each record's tests on radicals show. Each cell has one k-point. For the same spin density a coupling goes as 1/S. Against measured couplings, HSE06's median error in size was 7% for nuclei other than transition-metal guests' own, which passed our check, and 39% for those, which missed it: d³ and d⁵ ions were too small, and the d⁷ and d⁸ ions of Co, Ni and Cu too large."], "members": [{"member": "La_Hf, S = 1", "HSE06": -17.3, "DD-PBE0": -17.5, "r²SCAN": -19.7, "PBEsol": -15.3}, {"member": "Si_Hf, S = 1/2", "HSE06": -14.5, "DD-PBE0": -14.6, "r²SCAN": -15.0, "PBEsol": -12.9}, {"member": "Ti_Hf, S = 1/2", "HSE06": -17.2, "DD-PBE0": -17.4, "r²SCAN": -18.0, "PBEsol": -15.0}, {"member": "Y_Hf, S = 1", "HSE06": -17.4, "DD-PBE0": -17.6, "r²SCAN": -19.9, "PBEsol": -15.2}, {"member": "v_O, S = 1/2", "note": "never the lowest charge", "HSE06": 71.8, "DD-PBE0": 72.1, "r²SCAN": 73.0, "PBEsol": 74.1}], "agreement": {"margin": 1.0, "all methods": {"on_each_member's_sign": {"agree": 5, "disagree": 0}, "on_each_pair's_order": {"agree": 7, "disagree": 0, "too_close_to_tell": 3}}, "DD-PBE0 against HSE06": {"on_each_member's_sign": {"agree": 5, "disagree": 0}, "on_each_pair's_order": {"agree": 7, "disagree": 0, "too_close_to_tell": 3}, "mean_difference": -0.08, "mean_absolute_difference_as_percent_of_the_mean_size": 0.7, "mean_absolute_difference_in_changes_between_members_as_percent_of_their_mean_size": 0.6}, "r²SCAN against HSE06": {"on_each_member's_sign": {"agree": 5, "disagree": 0}, "on_each_pair's_order": {"agree": 7, "disagree": 0, "too_close_to_tell": 3}, "mean_difference": -1.0, "mean_absolute_difference_as_percent_of_the_mean_size": 5.4, "mean_absolute_difference_in_changes_between_members_as_percent_of_their_mean_size": 5.1}, "PBEsol against HSE06": {"on_each_member's_sign": {"agree": 5, "disagree": 0}, "on_each_pair's_order": {"agree": 7, "disagree": 0, "too_close_to_tell": 3}, "mean_difference": 2.06, "mean_absolute_difference_as_percent_of_the_mean_size": 7.5, "mean_absolute_difference_in_changes_between_members_as_percent_of_their_mean_size": 0.9}}}, {"quantity": "the principal hyperfine coupling of ¹⁷O, for the shell and along the axis where it's largest in HSE06, in MHz", "methods_and_checks": ["These are calculated by DFT in VASP, in HSE06, a dielectric-dependent PBE0, r²SCAN and PBEsol, all at HSE06's static structure, with no spin–orbit coupling. Even in the hybrids, a small isotropic part can be off by tens of per cent or more for that reason, as each record's tests on radicals show. Each cell has one k-point. For the same spin density a coupling goes as 1/S. Against measured couplings, HSE06's median error in size was 7% for nuclei other than transition-metal guests' own, which passed our check, and 39% for those, which missed it: d³ and d⁵ ions were too small, and the d⁷ and d⁸ ions of Co, Ni and Cu too large."], "members": [{"member": "La_Hf, S = 1", "HSE06": -21.9, "DD-PBE0": -21.7, "r²SCAN": -25.3, "PBEsol": -23.5}, {"member": "Si_Hf, S = 1/2", "HSE06": -14.4, "DD-PBE0": -14.4, "r²SCAN": -15.9, "PBEsol": -14.5}, {"member": "Ti_Hf, S = 1/2", "HSE06": -12.5, "DD-PBE0": -12.4, "r²SCAN": -14.3, "PBEsol": -13.2}, {"member": "Y_Hf, S = 1", "HSE06": -20.7, "DD-PBE0": -20.5, "r²SCAN": -24.1, "PBEsol": -22.5}, {"member": "v_O, S = 1/2", "note": "never the lowest charge", "HSE06": -38.9, "DD-PBE0": -39.2, "r²SCAN": -41.7, "PBEsol": -35.0}], "agreement": {"margin": 1.0, "all methods": {"on_each_member's_sign": {"agree": 5, "disagree": 0}, "on_each_pair's_order": {"agree": 9, "disagree": 0, "too_close_to_tell": 1}}, "DD-PBE0 against HSE06": {"on_each_member's_sign": {"agree": 5, "disagree": 0}, "on_each_pair's_order": {"agree": 10, "disagree": 0}, "mean_difference": 0.04, "mean_absolute_difference_as_percent_of_the_mean_size": 0.7, "mean_absolute_difference_in_changes_between_members_as_percent_of_their_mean_size": 2.0}, "r²SCAN against HSE06": {"on_each_member's_sign": {"agree": 5, "disagree": 0}, "on_each_pair's_order": {"agree": 10, "disagree": 0}, "mean_difference": -2.58, "mean_absolute_difference_as_percent_of_the_mean_size": 11.9, "mean_absolute_difference_in_changes_between_members_as_percent_of_their_mean_size": 9.0}, "PBEsol against HSE06": {"on_each_member's_sign": {"agree": 5, "disagree": 0}, "on_each_pair's_order": {"agree": 9, "disagree": 0, "too_close_to_tell": 1}, "mean_difference": -0.06, "mean_absolute_difference_as_percent_of_the_mean_size": 7.5, "mean_absolute_difference_in_changes_between_members_as_percent_of_their_mean_size": 21.4}}}, {"quantity": "the principal hyperfine coupling of ²⁹Si, for the shell and along the axis where it's largest in HSE06, in MHz", "methods_and_checks": ["These are calculated by DFT in VASP, in HSE06, a dielectric-dependent PBE0, r²SCAN and PBEsol, all at HSE06's static structure, with no spin–orbit coupling. Even in the hybrids, a small isotropic part can be off by tens of per cent or more for that reason, as each record's tests on radicals show. Each cell has one k-point. For the same spin density a coupling goes as 1/S. Against measured couplings, HSE06's median error in size was 7% for nuclei other than transition-metal guests' own, which passed our check, and 39% for those, which missed it: d³ and d⁵ ions were too small, and the d⁷ and d⁸ ions of Co, Ni and Cu too large."], "members": [{"member": "La_Hf, S = 1", "HSE06": 24.8, "DD-PBE0": 25.0, "r²SCAN": 26.9, "PBEsol": 23.2}, {"member": "Si_Hf, S = 1/2", "HSE06": 46.1, "DD-PBE0": 46.7, "r²SCAN": 48.6, "PBEsol": 42.9}, {"member": "Ti_Hf, S = 1/2", "HSE06": 34.8, "DD-PBE0": 35.1, "r²SCAN": 36.2, "PBEsol": 31.1}, {"member": "Y_Hf, S = 1", "HSE06": 25.5, "DD-PBE0": 25.6, "r²SCAN": 27.8, "PBEsol": 24.1}, {"member": "v_O, S = 1/2", "note": "never the lowest charge", "HSE06": -359.0, "DD-PBE0": -359.0, "r²SCAN": -387.0, "PBEsol": -334.0}], "agreement": {"margin": 1.0, "all methods": {"on_each_member's_sign": {"agree": 5, "disagree": 0}, "on_each_pair's_order": {"agree": 9, "disagree": 0, "too_close_to_tell": 1}}, "DD-PBE0 against HSE06": {"on_each_member's_sign": {"agree": 5, "disagree": 0}, "on_each_pair's_order": {"agree": 9, "disagree": 0, "too_close_to_tell": 1}, "mean_difference": 0.24, "mean_absolute_difference_as_percent_of_the_mean_size": 0.2, "mean_absolute_difference_in_changes_between_members_as_percent_of_their_mean_size": 0.2}, "r²SCAN against HSE06": {"on_each_member's_sign": {"agree": 5, "disagree": 0}, "on_each_pair's_order": {"agree": 9, "disagree": 0, "too_close_to_tell": 1}, "mean_difference": -3.94, "mean_absolute_difference_as_percent_of_the_mean_size": 7.4, "mean_absolute_difference_in_changes_between_members_as_percent_of_their_mean_size": 7.5}, "PBEsol against HSE06": {"on_each_member's_sign": {"agree": 5, "disagree": 0}, "on_each_pair's_order": {"agree": 9, "disagree": 0, "too_close_to_tell": 1}, "mean_difference": 3.02, "mean_absolute_difference_as_percent_of_the_mean_size": 7.1, "mean_absolute_difference_in_changes_between_members_as_percent_of_their_mean_size": 7.2}}}]}